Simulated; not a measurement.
{"material": "Fm-3m Mg₂Si(111) on F-43m AlP(110)", "family": "junctions of semiconductors and insulators", "design": {"substrate": "AlP", "film": "Mg2Si", "fit": 1}, "method": "One abrupt interface between two stoichiometric slabs in vacuum, at 0 K, with the film strained to the substrate. Indices are on the axes of each space group's standard setting. Each crystal was relaxed beforehand in r²SCAN+rVV10 in VASP. The learned potential PET-MAD ranked its faces and endings, and with D3 chose the arrangement, and but for magnetic metals and some other magnets set the film's thinning and inner displacements and each slab's far face, which DFT holds as they are. r²SCAN+rVV10 in our DFT code (PAW, 480 eV, dipole correction) relaxed up to 6 Å on each side of the interface, and the same atoms of each slab alone, for up to three pairs of endings. The values are those of the pair with the highest work of separation less the cost of its two cuts, which is the potential's less what the bare slabs gain in DFT. Band edges are those of the unstrained bulk crystals in HSE06, plus any spin–orbit shift from r²SCAN in VASP, lined up by the atoms' potentials in each slab's middle, and followed to the interface along any field there.", "check_against_measurements": {"summary": "The valence offsets were compared with published measurements on 103 pairs, whatever face was measured, and the conduction offsets on 40, many of them derived from measured gaps. They were 0.91 and 0.93 eV off (root mean square). Half of the valence offsets were within 0.38 eV, but 19 missed by over 1 eV, and the worst by 3.9 eV. Sorted afterwards, those with a face that is said to be made neutral by a partly filled plane, or with a warning of a field, did no better than predicting no change, and those with a gap of over 6 eV were about 1.2 eV off. The work and the dipole are unchecked. About a fifth of the library was added after this comparison: most of its magnets, ordered alloys and semimetals, every crystal of over 24 atoms, and those with Pr, Nd or a noble gas.", "properties": {"valence offset": {"bar": "missed, with a mean error in a change of 0.92 eV, against a bar of 0.35 and 1.76 for predicting no change", "least_change_taken_as_resolved": "0.95 eV"}, "conduction offset": {"bar": "missed, with a mean error in a change of 0.70 eV, against a bar of 0.35 and 1.42 for predicting no change", "least_change_taken_as_resolved": "0.95 eV"}}}, "known_limit": "Our DFT code often warns that a k-mesh, which is shifted off Γ, lacks the crystal's symmetry. For 107 bulk crystals with that warning, the HSE06 gaps were within 0.1 eV of VASP's. Its effect on the slabs is untested.", "warnings": ["Nothing tests how far the two crystals would react in time, or whether this interface could be grown. Other faces, endings or oxygen contents can give very different values."], "substrate": {"formula": "AlP", "space_group": "F-43m", "lattice_lengths_A": [5.464, 5.464, 5.464], "face": "(110)", "cells_in_the_ending": 1, "outer_planes_before_relaxing": "AlP, AlP at 1.9 Å", "on_the_relaxed_bare_face": "each element's outermost atom lies at a depth of 0.0 Å for P and 0.6 Å for Al", "hse06_gap_eV": 2.27, "r2scan_rvv10_gap_without_spin_orbit_coupling_eV": 1.86, "spin_orbit_coupling_included": false, "bare_ionisation_energy_eV": 6.28, "bare_electron_affinity_eV": 4.02}, "film": {"formula": "Mg2Si", "space_group": "Fm-3m", "lattice_lengths_A": [6.322, 6.322, 6.322], "face": "(111)", "cells_in_the_ending": 1, "outer_planes_before_relaxing": "Mg, Si at 0.9 Å, Mg at 1.8 Å", "on_the_relaxed_bare_face": "each element's outermost atom lies at a depth of 0.0 Å for Mg and 0.7 Å for Si", "note": "The lattice lengths are the unstrained crystal's, and the bare levels the strained film's.", "hse06_gap_eV": 0.54, "r2scan_rvv10_gap_without_spin_orbit_coupling_eV": 0.4, "spin_orbit_coupling_included": false, "bare_ionisation_energy_eV": 3.31, "bare_electron_affinity_eV": 2.77}, "fit": "5 cells of Mg₂Si(111) on 4 of AlP(110), with [1-21] along [1-10], in 84.4 Å² and 185 atoms; the film is strained by −0.2% and −2.2% in the plane and +0.7% along its normal", "values": {"valence_offset_eV": 1.29, "conduction_offset_eV": -0.44, "work_of_separation_J_per_m2": 0.86, "shortest_distance_across_A": 2.44, "interface_dipole_eV": -1.69, "alignment": "straddling (type I), with the lower conduction edge in Mg₂Si and the higher valence edge in Mg₂Si"}, "standard_errors": {}, "definitions": {"valence_offset_eV": "The film's valence edge less the substrate's.", "conduction_offset_eV": "The film's conduction edge less the substrate's.", "work_of_separation_J_per_m2": "The energy to part the interface into two relaxed slabs, with the film still strained.", "shortest_distance_across_A": "The shortest distance between an atom of the substrate and one of the film.", "interface_dipole_eV": "How far joining raises the film's levels against the substrate's, from where a common vacuum level puts them."}, "search": ["the learned potential PET-MAD, with D3's dispersion, relaxed 32 placings, and has a work of separation of 0.93 J/m² for this one", "AlP ends, before relaxing and in one cell of its face, in AlP, AlP at 1.9 Å", "Mg₂Si ends, before relaxing and in one cell of its face, in Mg, Si at 0.9 Å, Mg at 1.8 Å"], "other_endings": [], "bonding": "shortest distance across 2.44 Å (Mg–P, the film's atom first); contacts within 1.17 times their covalent radii and 0.7 Å of both atoms' shortest: Mg–P 5.9 per nm² at 2.44–2.84 Å, Si–Al 1.2 per nm² at 2.68 Å, Mg–Al 1.2 per nm² at 2.94 Å", "structure": {"cell_A": [[-7.727, 0.0, 0.0], [-3.863, -10.927, 0.0], [0.0, 0.0, 57.6]], "symbols": "Al P Al P Al P Al P Al P Al P Al P Al P Al P Al P Al P Al P Al P Al P Al P Al P Al P Al P Al P Al P Al P Al P Al P Al P Al P Al P Al P Al P Al P Al P Al P Al P Al P Al P Al P Al P Al P Al P Al P Al P Mg Si Mg Mg Si Mg Mg Si Mg Mg Si Mg Mg Si Mg Mg Si Mg Mg Si Mg Mg Si Mg Mg Si Mg Mg Si Mg Mg Si Mg Mg Si Mg Mg Si Mg Mg Si Mg Mg Si Mg Mg Si Mg Mg Si Mg Mg Si Mg Mg Si Mg Mg Si Mg Mg Si Mg Mg Si Mg Mg Si Mg Mg Si Mg Mg Si Mg Mg Si Mg Mg Si Mg Mg Si Mg Mg Si Mg Mg Si Mg Mg Si Mg Mg Si Mg Mg Si Mg Mg Si Mg Mg Si Mg", "substrate_atoms": 80, "positions_from_the_learned_potential_A": [[-5.8, -3.14, 7.74], [-7.73, -4.24, 7.14], [-7.73, -5.46, 9.16], [-5.8, -1.36, 9.25], [-5.79, -2.75, 11.19], [-7.73, -4.12, 11.15], [-7.73, -5.46, 13.1], [-5.8, -1.37, 13.1], [-5.8, -2.73, 15.03], [-7.73, -4.1, 15.03], [-7.73, -5.46, 16.96], [-5.8, -1.37, 16.96], [-5.8, -2.73, 18.89], [-7.73, -4.1, 18.89], [-7.71, -5.47, 20.82], [-5.8, -1.36, 20.81], [-5.79, -2.71, 22.73], [-7.69, -4.08, 22.77], [-7.72, -5.41, 24.72], [-5.81, -1.46, 24.77], [-1.94, -3.14, 7.74], [-3.87, -4.24, 7.14], [-3.86, -5.46, 9.16], [-1.93, -1.36, 9.25], [-1.93, -2.75, 11.19], [-3.86, -4.12, 11.15], [-3.86, -5.46, 13.1], [-1.93, -1.37, 13.1], [-1.93, -2.73, 15.03], [-3.86, -4.1, 15.03], [-3.86, -5.46, 16.96], [-1.93, -1.37, 16.96], [-1.93, -2.73, 18.89], [-3.86, -4.1, 18.89], [-3.87, -5.43, 20.86], [-1.93, -1.38, 20.81], [-1.93, -2.81, 22.68], [-3.89, -4.12, 22.89], [-3.88, -5.75, 24.74], [-1.9, -1.41, 24.52], [-5.8, -8.6, 7.74], [-7.73, -9.7, 7.14], [-7.73, -10.92, 9.16], [-5.8, -6.83, 9.25], [-5.79, -8.21, 11.19], [-7.73, -9.59, 11.15], [-3.86, 0.0, 13.1], [-5.8, -6.83, 13.1], [-5.8, -8.2, 15.03], [-7.73, -9.56, 15.03], [-3.86, 0.0, 16.96], [-5.8, -6.83, 16.96], [-5.8, -8.2, 18.89], [-7.73, -9.56, 18.89], [-3.86, -0.02, 20.76], [-5.78, -6.82, 20.8], [-5.79, -8.19, 22.7], [-7.74, -9.53, 22.65], [-3.87, -0.34, 24.14], [-5.89, -6.92, 24.62], [-9.66, -8.6, 7.74], [-3.87, -9.7, 7.14], [-3.86, -10.92, 9.16], [-9.66, -6.83, 9.25], [-9.66, -8.21, 11.19], [-3.86, -9.59, 11.15], [0.0, 0.0, 13.1], [-9.66, -6.83, 13.1], [-9.66, -8.2, 15.03], [-3.86, -9.56, 15.03], [0.0, 0.0, 16.96], [-9.66, -6.83, 16.96], [-9.66, -8.2, 18.89], [-3.86, -9.56, 18.89], [-3.87, -10.91, 20.86], [-9.67, -6.8, 20.81], [-9.67, -8.18, 22.71], [-3.85, -9.55, 22.85], [-0.03, -0.05, 24.79], [-9.58, -6.85, 24.61], [-6.68, -10.63, 50.46], [-4.11, -10.63, 49.75], [-1.53, -1.89, 48.75], [-4.09, -10.63, 46.97], [-1.52, -1.89, 46.03], [-6.68, -10.63, 45.12], [-1.52, -1.89, 43.3], [-6.68, -10.63, 42.37], [-4.11, -10.63, 41.45], [-6.67, -10.63, 39.62], [-4.1, -10.63, 38.7], [-1.53, -1.89, 37.77], [-4.1, -10.63, 35.94], [-1.52, -1.89, 35.02], [-6.68, -10.63, 34.09], [-1.52, -1.89, 32.27], [-6.65, -10.62, 31.4], [-4.1, -10.62, 30.42], [-6.66, -10.6, 28.66], [-4.12, -10.58, 27.46], [-1.7, -1.98, 26.88], [-6.68, -1.89, 50.46], [-4.11, -1.89, 49.75], [-5.39, -4.07, 48.75], [-4.09, -1.89, 46.97], [-5.39, -4.07, 46.03], [-6.68, -1.89, 45.12], [-5.38, -4.07, 43.3], [-6.68, -1.89, 42.37], [-4.11, -1.89, 41.45], [-6.67, -1.89, 39.62], [-4.1, -1.89, 38.7], [-5.39, -4.07, 37.77], [-4.1, -1.89, 35.94], [-5.39, -4.07, 35.02], [-6.68, -1.89, 34.09], [-5.38, -4.07, 32.27], [-6.71, -1.89, 31.33], [-4.1, -1.88, 30.54], [-6.69, -1.91, 28.58], [-4.1, -1.85, 27.98], [-5.34, -3.64, 26.53], [-6.68, -6.26, 50.46], [-4.11, -6.26, 49.75], [-5.39, -8.44, 48.75], [-4.09, -6.26, 46.97], [-5.39, -8.44, 46.03], [-6.68, -6.26, 45.12], [-5.38, -8.44, 43.3], [-6.68, -6.26, 42.37], [-4.11, -6.26, 41.45], [-6.67, -6.26, 39.62], [-4.1, -6.26, 38.7], [-5.39, -8.44, 37.77], [-4.1, -6.26, 35.94], [-5.39, -8.44, 35.02], [-6.68, -6.26, 34.09], [-5.38, -8.44, 32.27], [-6.67, -6.25, 31.35], [-4.11, -6.22, 30.39], [-6.66, -6.24, 28.56], [-4.16, -6.08, 27.59], [-5.53, -8.33, 26.67], [-2.81, -4.07, 50.46], [-7.97, -4.07, 49.75], [-9.26, -6.26, 48.75], [-7.96, -4.07, 46.97], [-9.25, -6.26, 46.03], [-2.82, -4.07, 45.12], [-9.25, -6.26, 43.3], [-2.81, -4.07, 42.37], [-7.97, -4.07, 41.45], [-2.81, -4.07, 39.62], [-7.96, -4.07, 38.7], [-9.26, -6.26, 37.77], [-7.96, -4.07, 35.94], [-9.25, -6.26, 35.02], [-2.82, -4.07, 34.09], [-9.25, -6.26, 32.27], [-2.78, -4.09, 31.38], [-7.97, -4.11, 30.37], [-2.87, -4.05, 28.64], [-7.92, -4.14, 27.37], [-9.33, -6.42, 27.01], [-10.54, -8.44, 50.46], [-7.97, -8.44, 49.75], [-9.26, -10.63, 48.75], [-7.96, -8.44, 46.97], [-9.25, -10.63, 46.03], [-10.55, -8.44, 45.12], [-9.25, -10.63, 43.3], [-10.54, -8.44, 42.37], [-7.97, -8.44, 41.45], [-10.53, -8.44, 39.62], [-7.96, -8.44, 38.7], [-9.26, -10.63, 37.77], [-7.96, -8.44, 35.94], [-9.25, -10.63, 35.02], [-10.55, -8.44, 34.09], [-9.25, -10.63, 32.27], [-10.57, -8.44, 31.34], [-7.98, -8.45, 30.43], [-10.6, -8.46, 28.56], [-7.98, -8.51, 27.8], [-9.18, -10.69, 26.9]], "relaxed_positions_A": [[-5.8, -3.14, 7.74], [-7.73, -4.24, 7.14], [-7.73, -5.46, 9.16], [-5.8, -1.36, 9.25], [-5.79, -2.75, 11.19], [-7.73, -4.12, 11.15], [-7.73, -5.46, 13.1], [-5.8, -1.37, 13.1], [-5.8, -2.73, 15.03], [-7.73, -4.1, 15.03], [-7.73, -5.46, 16.96], [-5.8, -1.37, 16.96], [-5.8, -2.73, 18.89], [-7.73, -4.1, 18.89], [-7.72, -5.46, 20.85], [-5.8, -1.36, 20.81], [-5.78, -2.71, 22.74], [-7.69, -4.07, 22.8], [-7.74, -5.38, 24.78], [-5.82, -1.45, 24.77], [-1.94, -3.14, 7.74], [-3.87, -4.24, 7.14], [-3.86, -5.46, 9.16], [-1.93, -1.36, 9.25], [-1.93, -2.75, 11.19], [-3.86, -4.12, 11.15], [-3.86, -5.46, 13.1], [-1.93, -1.37, 13.1], [-1.93, -2.73, 15.03], [-3.86, -4.1, 15.03], [-3.86, -5.46, 16.96], [-1.93, -1.37, 16.96], [-1.93, -2.73, 18.89], [-3.86, -4.1, 18.89], [-3.88, -5.43, 20.88], [-1.93, -1.38, 20.81], [-1.95, -2.81, 22.7], [-3.9, -4.14, 22.91], [-3.89, -5.77, 24.79], [-1.92, -1.38, 24.53], [-5.8, -8.6, 7.74], [-7.73, -9.7, 7.14], [-7.73, -10.92, 9.16], [-5.8, -6.83, 9.25], [-5.79, -8.21, 11.19], [-7.73, -9.59, 11.15], [-3.86, 0.0, 13.1], [-5.8, -6.83, 13.1], [-5.8, -8.2, 15.03], [-7.73, -9.56, 15.03], [-3.86, 0.0, 16.96], [-5.8, -6.83, 16.96], [-5.8, -8.2, 18.89], [-7.73, -9.56, 18.89], [-3.86, -0.03, 20.77], [-5.79, -6.82, 20.8], [-5.8, -8.18, 22.72], [-7.75, -9.53, 22.66], [-3.89, -0.3, 24.2], [-5.91, -6.91, 24.65], [-9.66, -8.6, 7.74], [-3.87, -9.7, 7.14], [-3.86, -10.92, 9.16], [-9.66, -6.83, 9.25], [-9.66, -8.21, 11.19], [-3.86, -9.59, 11.15], [0.0, 0.0, 13.1], [-9.66, -6.83, 13.1], [-9.66, -8.2, 15.03], [-3.86, -9.56, 15.03], [0.0, 0.0, 16.96], [-9.66, -6.83, 16.96], [-9.66, -8.2, 18.89], [-3.86, -9.56, 18.89], [-3.87, -10.9, 20.88], [-9.67, -6.8, 20.81], [-9.68, -8.17, 22.72], [-3.86, -9.55, 22.86], [-0.03, -0.04, 24.82], [-9.58, -6.85, 24.62], [-6.67, -10.63, 50.51], [-4.1, -10.63, 49.8], [-1.52, -1.89, 48.8], [-4.09, -10.63, 47.02], [-1.52, -1.89, 46.08], [-6.67, -10.63, 45.17], [-1.51, -1.89, 43.35], [-6.67, -10.63, 42.42], [-4.1, -10.63, 41.49], [-6.66, -10.63, 39.67], [-4.09, -10.63, 38.74], [-1.52, -1.89, 37.82], [-4.09, -10.63, 35.99], [-1.52, -1.89, 35.07], [-6.67, -10.63, 34.14], [-1.51, -1.89, 32.32], [-6.63, -10.62, 31.44], [-4.09, -10.63, 30.47], [-6.64, -10.6, 28.69], [-4.12, -10.59, 27.46], [-1.69, -1.98, 26.89], [-6.67, -1.89, 50.51], [-4.1, -1.89, 49.8], [-5.39, -4.08, 48.8], [-4.09, -1.89, 47.02], [-5.38, -4.07, 46.08], [-6.67, -1.89, 45.17], [-5.38, -4.08, 43.35], [-6.67, -1.89, 42.42], [-4.1, -1.89, 41.49], [-6.66, -1.89, 39.67], [-4.09, -1.89, 38.74], [-5.39, -4.07, 37.82], [-4.09, -1.89, 35.99], [-5.38, -4.07, 35.07], [-6.67, -1.89, 34.14], [-5.38, -4.08, 32.32], [-6.71, -1.9, 31.36], [-4.09, -1.88, 30.57], [-6.68, -1.92, 28.6], [-4.08, -1.85, 28.01], [-5.34, -3.61, 26.55], [-6.67, -6.26, 50.51], [-4.1, -6.26, 49.8], [-5.39, -8.45, 48.8], [-4.09, -6.26, 47.02], [-5.38, -8.45, 46.08], [-6.67, -6.26, 45.17], [-5.38, -8.45, 43.35], [-6.67, -6.26, 42.42], [-4.1, -6.26, 41.49], [-6.66, -6.26, 39.67], [-4.09, -6.26, 38.74], [-5.39, -8.45, 37.82], [-4.09, -6.26, 35.99], [-5.38, -8.45, 35.07], [-6.67, -6.26, 34.14], [-5.38, -8.45, 32.32], [-6.66, -6.26, 31.37], [-4.1, -6.21, 30.43], [-6.65, -6.22, 28.56], [-4.15, -6.09, 27.59], [-5.52, -8.34, 26.7], [-2.81, -4.07, 50.51], [-7.96, -4.07, 49.8], [-9.25, -6.26, 48.8], [-7.95, -4.08, 47.02], [-9.24, -6.26, 46.08], [-2.81, -4.07, 45.17], [-9.24, -6.26, 43.35], [-2.8, -4.07, 42.42], [-7.96, -4.07, 41.49], [-2.8, -4.08, 39.67], [-7.96, -4.07, 38.74], [-9.25, -6.26, 37.82], [-7.95, -4.08, 35.99], [-9.24, -6.26, 35.07], [-2.81, -4.07, 34.14], [-9.24, -6.26, 32.32], [-2.77, -4.09, 31.42], [-7.96, -4.12, 30.44], [-2.85, -4.06, 28.66], [-7.92, -4.15, 27.34], [-9.32, -6.43, 27.03], [-10.53, -8.44, 50.51], [-7.96, -8.45, 49.8], [-9.25, -10.63, 48.8], [-7.95, -8.45, 47.02], [-9.24, -10.63, 46.08], [-10.54, -8.45, 45.17], [-9.24, -10.63, 43.35], [-10.53, -8.45, 42.42], [-7.96, -8.45, 41.49], [-10.53, -8.45, 39.67], [-7.96, -8.45, 38.74], [-9.25, -10.63, 37.82], [-7.95, -8.45, 35.99], [-9.24, -10.63, 35.07], [-10.54, -8.45, 34.14], [-9.24, -10.63, 32.32], [-10.56, -8.43, 31.35], [-7.97, -8.47, 30.47], [-10.59, -8.48, 28.58], [-7.96, -8.51, 27.83], [-9.18, -10.7, 26.95]], "largest_force_eV_per_A": 0.015}, "run_times": ["structure search with the learned potential PET-MAD and D3 (185 atoms): 276 s on 16 vCPUs (AMD EPYC).", "r²SCAN+rVV10 potentials and edges of a bulk crystal in our DFT code, 2 runs (2 to 3 atoms): 5 to 12 s each on 16 vCPUs (AMD EPYC).", "HSE06 band edges of a bulk crystal in our DFT code, 2 runs (2 to 3 atoms): 4 to 7 s each on 16 vCPUs (AMD EPYC).", "r²SCAN+rVV10 relaxation of a slab in our DFT code, 3 runs (80 to 185 atoms): 55 to 298 s each on 16 vCPUs (AMD EPYC, Intel Xeon).", "r²SCAN+rVV10 single point of a slab in our DFT code, 3 runs (80 to 185 atoms): 19 to 198 s each on 16 vCPUs (AMD EPYC)."]}